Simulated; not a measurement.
{"series": "Crystals of Cl and Cu", "what_changes": "the composition, and with it the structure", "about": "These values are gathered from the members' own records, and the series may have further members that aren't given here. A pair of members is compared in the methods that have both. The methods disagree on it if two put it in opposite orders, each by more than any stated margin, and it's otherwise too close to tell if one is within that margin. Signs are counted likewise. A percentage is null where the mean size is within the margin. Agreement between methods doesn't show that they're right.", "quantities": [{"quantity": "the static energy of formation from the elements, in eV an atom", "methods_and_checks": ["Plane-wave PAW DFT, with no Hubbard U or spin–orbit coupling. rev-vdW-DF2 made the structures, and the other functionals are single points on those. Each energy had a search for lower electronic states, and is extrapolated to no smearing. optB88-vdW is close kin to rev-vdW-DF2, so their agreement shows little, and RPBE has no dispersion, which leaves layered and molecular crystals strained or unbound. Cl is counted from the free molecule. This sort of solid hasn't been checked against measurements here."], "members": [{"member": "CuCl2 in C2/m (12)", "rev-vdW-DF2": -0.641, "r²SCAN+rVV10": -0.81, "optB88-vdW": -0.711, "RPBE": -0.462}, {"member": "CuCl in F-43m (216)", "rev-vdW-DF2": -0.499, "r²SCAN+rVV10": -0.582, "optB88-vdW": -0.563, "RPBE": -0.335}], "agreement": {"margin": 0.01, "all methods": {"on_each_member's_sign": {"agree": 2, "disagree": 0}, "on_each_pair's_order": {"agree": 1, "disagree": 0}}, "r²SCAN+rVV10 against rev-vdW-DF2": {"on_each_member's_sign": {"agree": 2, "disagree": 0}, "on_each_pair's_order": {"agree": 1, "disagree": 0}, "mean_difference": -0.126, "mean_absolute_difference_as_percent_of_the_mean_size": 22.1, "mean_absolute_difference_in_changes_between_members_as_percent_of_their_mean_size": 60.6}, "optB88-vdW against rev-vdW-DF2": {"on_each_member's_sign": {"agree": 2, "disagree": 0}, "on_each_pair's_order": {"agree": 1, "disagree": 0}, "mean_difference": -0.067, "mean_absolute_difference_as_percent_of_the_mean_size": 11.8, "mean_absolute_difference_in_changes_between_members_as_percent_of_their_mean_size": 4.2}, "RPBE against rev-vdW-DF2": {"on_each_member's_sign": {"agree": 2, "disagree": 0}, "on_each_pair's_order": {"agree": 1, "disagree": 0}, "mean_difference": 0.171, "mean_absolute_difference_as_percent_of_the_mean_size": 30.1, "mean_absolute_difference_in_changes_between_members_as_percent_of_their_mean_size": 10.6}}}]}